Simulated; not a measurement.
{"formula": "Y8CuAl3", "space_group": "P6_3mc", "property": "magnetic ground state among collinear orders", "method": {"name": "r²SCAN", "program": "dft", "known_error": "On metals with no moment on V to Ni or in an f shell in our tests, it told rightly whether a magnet has a net moment or is an antiferromagnet in 4 of 7, gave moments to 7 of 18 that have no magnetic order, and made weak magnets' moments several times too large. Its competing phases and elements may have used any of our builds. Put on one zero, their energies agreed within 0.13 meV per atom in nine of ten, but about one magnetic run in fifty ended in another state."}, "values": {"magnetic_order": "none", "kind_of_order_is_decided_in_this_method": true, "net_moment_μB_per_formula_unit": 0.0}, "structure": {"cell": {"a": 10.379, "c": 6.778}, "sites": [["Y", "2a", 0, 0, 0], ["Y", "2b", "1/3", "2/3", 0.1171], ["Y", "6c", 0.1717, 0.8283, 0.7655], ["Y", "6c", 0.473, 0.527, 0.4797], ["Cu", "2b", "1/3", "2/3", 0.7131], ["Al", "6c", 0.1647, 0.8353, 0.246]], "relaxed_in": "r²SCAN", "starting_structure": "a guess, made by putting other elements into another crystal's structure, and relaxing or resizing it with learned potentials"}, "ground_state": {"method": "r²SCAN", "program": "dft", "energy_above_hull_meV_per_atom": 3}, "notes_on_the_results": {"notes": ["Weak moments appear on a coarse mesh of k-points, but not on the finest."]}}